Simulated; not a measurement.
{"formula": "Ba3Ir4Si16", "space_group": "I4/mmm", "property": "Bader charges", "method": {"name": "r²SCAN, with Bader's analysis of the density", "program": "our DFT code", "known_error": "In our tests on over 100 crystals, our DFT code's and VASP's mean charges of an element differed by 0.01 e in the median, and by about 0.3 e at most, in perchlorates, where our DFT code's match a calculation with all the electrons."}, "notes": ["Sites are numbered by element in the order of the structure's list, and are given only where an element's atoms differ by 0.05 e or more.", "A Bader charge is not an oxidation state: in a salt it's usually smaller, and in an alloy it also counts how the atoms share the space.", "Our own script averages the atoms' charges, and gives any maximum of the density on a bond between two like atoms of a non-metal or metalloid to those atoms.", "Electrons between the atoms, as in an electride, count as an atom's unless the density has a maximum there.", "The values leave out spin–orbit coupling."], "structure": {"cell": {"a": 6.232, "c": 22.178}, "sites": [["Ba", "2a", 0, 0, 0], ["Ba", "4d", 0, 0.5, 0.25], ["Ir", "8g", 0, 0.5, 0.09], ["Si", "4e", 0, 0, 0.1963], ["Si", "4e", 0, 0, 0.3072], ["Si", "8j", 0.2233, 0.5, 0], ["Si", "16m", 0.2438, 0.2438, 0.1331]], "relaxed_in": "r²SCAN", "starting_structure": "a guess, made by putting other elements into another crystal's structure, and relaxing or resizing it with learned potentials"}, "values": {"mean_charges_e": {"Ba": 1.24, "Ir": -2.04, "Si": 0.28}, "charges_of_unlike_sites_e": {"Ba1": 1.31, "Ba2": 1.2, "Si1": -0.52, "Si2": -0.41, "Si3": 0.53, "Si4": 0.52}, "mean_basin_volumes_Å3": {"Ba": 23.3, "Ir": 24.7, "Si": 16.4}}, "ground_state": {"method": "r²SCAN", "program": "our DFT code", "energy_above_hull_meV_per_atom": 83, "magnetic_order": "none"}, "run_times": {"this_property": ["Our DFT code, r²SCAN single point with Bader charges (23 atoms, 243 k-points): 16 s on 16 vCPUs (Intel Xeon)."]}}